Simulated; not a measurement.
{"formula": "BaCuH3", "space_group": "Cmc2_1", "property": "orbital make-up of the electronic states", "method": {"name": "r²SCAN, with Löwdin's projections of the states", "program": "our DFT code", "known_error": "In our tests on 61 crystals, our DFT code and VASP agreed within 0.05 eV on a centre and 1 point on a share nine times in ten, but another choice of orbitals often changes a share by 10 to 60% of itself, and typically moves a centre by 0.1 eV, or by 0.3 for an early metal's d and 0.7 for a metal's p."}, "notes": ["Our DFT code projects the states on free atoms' orbitals, made orthogonal by Löwdin's method, and our own script averages over energy, so counts and shares are approximate.", "A shell's centre is the mean energy of the middle 80% of its filled states, over all its element's atoms, and its marks are the means around their 10% and 90% points. Its count includes its share of the bonds, so a formally empty shell has one too.", "Energies are from the valence-band top, and states are counted down to −12 eV, or −17 for Ba 5p. A shell may have gaps between its marks, so its centre is a mean and needn't be a level. Weight in a distant band can pull a mark far out, and the centre too.", "The shares of the highest filled and the lowest empty state are means over any states that are degenerate with them. Those within 0.3 eV can differ, since a flatter band nearby can outweigh that state.", "The rest of the states lies in shells that aren't named, such as most elements' outer s, or in no orbital, as between the atoms. Most metals' empty p shells aren't projected on, so their neighbours' counts and shares take in part of that weight.", "The empty d shell of Ba is projected on for the shares, and not for the counts.", "The d shell of Ba is wide enough to take in part of the neighbours' states, so its weight in the filled states can be too high.", "These states are calculated without spin–orbit coupling, which would split Ba 5p.", "The remaining notes are on the crystal's structure and ground state.", "The gap in r²SCAN is typically 20 to 30% too narrow, by our tests."], "values": {"filled_shells": {"Ba 5p": {"electrons_per_atom": 6.0, "centre_eV": -13.16, "lower_mark_eV": -13.5, "upper_mark_eV": -12.6}, "Cu 3d": {"electrons_per_atom": 9.8, "centre_eV": -2.16, "lower_mark_eV": -4.1, "upper_mark_eV": -0.9}, "H 1s": {"electrons_per_atom": 1.5, "centre_eV": -3.55, "lower_mark_eV": -5.9, "upper_mark_eV": -0.7}}, "shares_within_0.3_eV_of_the_valence_band_top_percent": {"Cu 3d": 43, "H 1s": 39, "Ba 5d": 12, "the rest": 6}, "shares_within_0.3_eV_of_the_conduction_band_bottom_percent": {"Ba 5d": 83, "H 1s": 3, "Cu 3d": 3, "the rest": 11}, "shares_of_the_highest_filled_state_percent": {"H 1s": 55, "Cu 3d": 41, "the rest": 4}, "shares_of_the_lowest_empty_state_percent": {"Ba 5d": 69, "Cu 3d": 3, "H 1s": 2, "the rest": 25}}, "structure": {"cell": {"a": 5.19, "b": 11.319, "c": 4.832}, "sites": [["Ba", "4a", 0, 0.1392, 0], ["Cu", "4a", 0, 0.4338, 0.0381], ["H", "4a", 0, 0.4374, 0.3861], ["H", "8b", 0.2457, 0.1466, 0.4922]], "relaxed_in": "r²SCAN", "starting_structure": "a guess, made by putting other elements into another crystal's structure, and relaxing or resizing it with learned potentials"}, "ground_state": {"method": "r²SCAN", "program": "our DFT code", "energy_above_hull_meV_per_atom": 0, "magnetic_order": "none"}, "notes_on_the_results": {"notes": ["The highest energy at which Ba 5p holds most of the states is −12.83 eV, and the next band begins 5.50 eV above that."]}, "run_times": {"this_property": ["Our DFT code, r²SCAN single point with density of states, 2 runs (10 atoms, 180 k-points, 12×12×12 k-mesh for the density of states): 15 to 18 s each on 16 vCPUs (AMD EPYC).", "Of these, the runs added for the analysis of the shells (methods run: r²SCAN) used 4.8 vCPU-minutes.", "Of these, the runs added for the analysis of the band edges (methods run: r²SCAN) used 4.0 vCPU-minutes.", "A calculation may also rest on runs that weren't added for it."]}}